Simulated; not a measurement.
{"material": "Fm-3m Rb₂S(110) on Pa-3 PtP₂(110)", "family": "junctions of semiconductors and insulators", "design": {"substrate": "PtP2", "film": "Rb2S", "fit": 1}, "method": "One abrupt interface between two stoichiometric slabs in vacuum, at 0 K, with the film strained to the substrate. Indices are on the axes of each space group's standard setting. Each crystal was relaxed beforehand in r²SCAN+rVV10 in VASP. The learned potential PET-MAD ranked its faces and endings, and with D3 chose the arrangement, and but for magnetic metals and some other magnets set the film's thinning and inner displacements and each slab's far face, which DFT holds as they are. r²SCAN+rVV10 in our DFT code (PAW, 480 eV, dipole correction) relaxed up to 6 Å on each side of the interface, and the same atoms of each slab alone, for up to three pairs of endings. The values are those of the pair with the highest work of separation less the cost of its two cuts, which is the potential's less what the bare slabs gain in DFT. Band edges are those of the unstrained bulk crystals in HSE06, plus any spin–orbit shift from r²SCAN in VASP, lined up by the atoms' potentials in each slab's middle, and followed to the interface along any field there.", "check_against_measurements": {"summary": "The valence offsets were compared with published measurements on 103 pairs, whatever face was measured, and the conduction offsets on 40, many of them derived from measured gaps. They were 0.91 and 0.93 eV off (root mean square). Half of the valence offsets were within 0.38 eV, but 19 missed by over 1 eV, and the worst by 3.9 eV. Sorted afterwards, those with a face that is said to be made neutral by a partly filled plane, or with a warning of a field, did no better than predicting no change, and those with a gap of over 6 eV were about 1.2 eV off. The work and the dipole are unchecked. About a fifth of the library was added after this comparison: most of its magnets, ordered alloys and semimetals, every crystal of over 24 atoms, and those with Pr, Nd or a noble gas.", "properties": {"valence offset": {"bar": "missed, with a mean error in a change of 0.92 eV, against a bar of 0.35 and 1.76 for predicting no change", "least_change_taken_as_resolved": "0.95 eV"}, "conduction offset": {"bar": "missed, with a mean error in a change of 0.70 eV, against a bar of 0.35 and 1.42 for predicting no change", "least_change_taken_as_resolved": "0.95 eV"}}}, "known_limit": "Our DFT code often warns that a k-mesh, which is shifted off Γ, lacks the crystal's symmetry. For 107 bulk crystals with that warning, the HSE06 gaps were within 0.1 eV of VASP's. Its effect on the slabs is untested.", "warnings": ["Nothing tests how far the two crystals would react in time, or whether this interface could be grown. Other faces, endings or oxygen contents can give very different values."], "caution": "Some of these results are doubtful; see the notes after them.", "substrate": {"formula": "PtP2", "space_group": "Pa-3", "lattice_lengths_A": [5.713, 5.713, 5.713], "face": "(110)", "cells_in_the_ending": 1, "outer_planes_before_relaxing": "P, Pt₂P₂ at 0.9 Å, P₂ at 1.9 Å, Pt₂P₂ at 2.9 Å (the cut goes through a plane of P₂, and leaves it partly filled, with P)", "on_the_relaxed_bare_face": "each element's outermost atom lies at a depth of 0.0 Å for P and 1.0 Å for Pt", "hse06_gap_eV": 1.76, "r2scan_rvv10_gap_without_spin_orbit_coupling_eV": 1.41, "spin_orbit_coupling_included": true, "bare_ionisation_energy_eV": 5.85, "bare_electron_affinity_eV": 4.09}, "film": {"formula": "Rb2S", "space_group": "Fm-3m", "lattice_lengths_A": [7.717, 7.717, 7.717], "face": "(110)", "cells_in_the_ending": 1, "outer_planes_before_relaxing": "Rb₂S, Rb₂S at 2.7 Å", "on_the_relaxed_bare_face": "each element's outermost atom lies at a depth of 0.0 Å for Rb and 0.2 Å for S", "note": "The lattice lengths are the unstrained crystal's, and the bare levels the strained film's.", "hse06_gap_eV": 2.96, "r2scan_rvv10_gap_without_spin_orbit_coupling_eV": 2.27, "spin_orbit_coupling_included": true, "bare_ionisation_energy_eV": 4.17, "bare_electron_affinity_eV": 1.21}, "fit": "1 cell of Rb₂S(110) on 1 of PtP₂(110), with [1-10] along [001], in 46.2 Å² and 87 atoms; the film is strained by +4.7% and +4.7% in the plane and −3.8% along its normal", "values": {"valence_offset_eV": -1.7, "conduction_offset_eV": -0.5, "work_of_separation_J_per_m2": 0.86, "shortest_distance_across_A": 2.12, "interface_dipole_eV": -3.38, "alignment": "staggered (type II), with the lower conduction edge in Rb₂S and the higher valence edge in PtP₂"}, "standard_errors": {}, "definitions": {"valence_offset_eV": "The film's valence edge less the substrate's.", "conduction_offset_eV": "The film's conduction edge less the substrate's.", "work_of_separation_J_per_m2": "The energy to part the interface into two relaxed slabs, with the film still strained.", "shortest_distance_across_A": "The shortest distance between an atom of the substrate and one of the film.", "interface_dipole_eV": "How far joining raises the film's levels against the substrate's, from where a common vacuum level puts them."}, "search": ["the learned potential PET-MAD, with D3's dispersion, relaxed 32 placings, and has a work of separation of 1.04 J/m² for this one", "PtP₂ ends, before relaxing and in one cell of its face, in P, Pt₂P₂ at 0.9 Å, P₂ at 1.9 Å, Pt₂P₂ at 2.9 Å (the cut goes through a plane of P₂, and leaves it partly filled, with P)", "Rb₂S ends, before relaxing and in one cell of its face, in Rb₂S, Rb₂S at 2.7 Å"], "other_endings": [], "bonding": "shortest distance across 2.12 Å (S–P, the film's atom first); contacts within 1.17 times their covalent radii and 0.7 Å of both atoms' shortest: S–P 2.2 per nm² at 2.12 Å, Rb–Pt 8.7 per nm² at 3.25–3.72 Å, Rb–P 6.5 per nm² at 3.41–3.73 Å", "structure": {"cell_A": [[5.713, 0.0, 0.0], [0.0, 8.079, 0.0], [0.0, 0.0, 53.76]], "symbols": "P Pt Pt P P P P Pt Pt P P P P Pt Pt P P P P Pt Pt P P P P Pt Pt P P P P Pt Pt P P P P Pt Pt P P P P Pt Pt P P P P Pt Pt P P P P Pt Pt P P P P Pt Pt P P P Rb Rb S Rb Rb S Rb Rb S Rb Rb S Rb Rb S Rb Rb S Rb Rb S", "substrate_atoms": 66, "positions_from_the_learned_potential_A": [[3.56, 0.91, 7.19], [0.05, 3.97, 8.19], [5.61, 0.21, 8.16], [2.21, 4.77, 7.9], [3.59, 3.02, 8.13], [2.2, 0.08, 8.8], [5.08, 6.11, 8.97], [2.84, 2.01, 10.17], [2.87, 6.04, 9.92], [5.06, 1.16, 10.14], [0.66, 2.87, 10.07], [0.62, 6.07, 10.81], [3.48, 4.07, 11.16], [5.71, 8.06, 12.06], [5.71, 4.06, 12.04], [2.22, 0.84, 12.1], [3.48, 7.16, 12.02], [2.23, 4.04, 12.94], [5.08, 2.02, 13.18], [2.86, 6.06, 14.07], [2.86, 2.02, 14.07], [5.08, 5.17, 14.07], [0.63, 6.95, 14.07], [0.63, 2.02, 14.96], [3.48, 0.0, 15.2], [0.0, 4.04, 16.09], [0.0, 0.0, 16.09], [2.23, 4.93, 16.09], [3.48, 3.15, 16.09], [2.23, 0.0, 16.98], [5.08, 6.06, 17.22], [2.86, 2.02, 18.11], [2.86, 6.06, 18.11], [5.08, 1.13, 18.11], [0.63, 2.91, 18.11], [0.63, 6.06, 19.0], [3.48, 4.04, 19.24], [0.0, 0.0, 20.13], [0.0, 4.04, 20.13], [2.23, 0.89, 20.13], [3.48, 7.19, 20.13], [2.23, 4.04, 21.02], [5.08, 2.02, 21.26], [2.86, 6.06, 22.15], [2.86, 2.02, 22.15], [5.08, 5.17, 22.15], [0.63, 6.95, 22.15], [0.63, 2.02, 23.04], [3.48, 0.0, 23.28], [0.0, 4.06, 24.15], [5.71, 8.07, 24.18], [2.23, 4.96, 24.2], [3.49, 3.19, 24.13], [2.23, 8.05, 25.06], [5.1, 6.05, 25.4], [2.85, 2.03, 26.09], [2.84, 6.05, 26.29], [5.04, 1.18, 26.14], [0.65, 2.87, 26.05], [0.64, 5.99, 27.24], [3.53, 3.97, 27.43], [5.71, 0.03, 27.98], [0.04, 3.84, 28.05], [2.14, 0.94, 28.08], [3.55, 7.31, 28.36], [2.06, 3.16, 28.93], [5.2, 1.74, 46.56], [5.19, 5.39, 46.57], [2.33, 3.56, 46.33], [2.34, 5.66, 43.87], [2.34, 1.46, 43.87], [5.19, 7.6, 44.04], [5.2, 1.58, 41.3], [5.19, 5.54, 41.3], [2.34, 3.56, 41.3], [2.34, 5.62, 38.68], [2.34, 1.5, 38.68], [5.2, 7.6, 38.68], [5.2, 1.58, 36.05], [5.19, 5.54, 36.05], [2.34, 3.56, 36.05], [2.34, 5.69, 33.48], [2.31, 1.38, 33.52], [5.19, 7.59, 33.45], [5.09, 1.56, 30.77], [5.24, 5.65, 30.73], [2.44, 3.52, 30.98]], "relaxed_positions_A": [[3.56, 0.91, 7.19], [0.05, 3.97, 8.19], [5.61, 0.21, 8.16], [2.21, 4.77, 7.9], [3.59, 3.02, 8.13], [2.2, 0.08, 8.8], [5.08, 6.11, 8.97], [2.84, 2.01, 10.17], [2.87, 6.04, 9.92], [5.06, 1.16, 10.14], [0.66, 2.87, 10.07], [0.62, 6.07, 10.81], [3.48, 4.07, 11.16], [5.71, 8.06, 12.06], [5.71, 4.06, 12.04], [2.22, 0.84, 12.1], [3.48, 7.16, 12.02], [2.23, 4.04, 12.94], [5.08, 2.02, 13.18], [2.86, 6.06, 14.07], [2.86, 2.02, 14.07], [5.08, 5.17, 14.07], [0.63, 6.95, 14.07], [0.63, 2.02, 14.96], [3.48, 0.0, 15.2], [0.0, 4.04, 16.09], [0.0, 0.0, 16.09], [2.23, 4.93, 16.09], [3.48, 3.15, 16.09], [2.23, 0.0, 16.98], [5.08, 6.06, 17.22], [2.86, 2.02, 18.11], [2.86, 6.06, 18.11], [5.08, 1.13, 18.11], [0.63, 2.91, 18.11], [0.63, 6.06, 19.0], [3.48, 4.04, 19.24], [0.0, 0.0, 20.13], [0.0, 4.04, 20.13], [2.23, 0.89, 20.13], [3.48, 7.19, 20.13], [2.23, 4.04, 21.02], [5.08, 2.02, 21.26], [2.86, 6.06, 22.15], [2.86, 2.02, 22.15], [5.08, 5.17, 22.15], [0.63, 6.95, 22.15], [0.63, 2.02, 23.04], [3.48, 0.0, 23.28], [0.0, 4.06, 24.15], [5.71, 8.06, 24.18], [2.24, 4.96, 24.21], [3.49, 3.18, 24.15], [2.23, 8.05, 25.06], [5.1, 6.04, 25.38], [2.85, 2.03, 26.11], [2.84, 6.06, 26.3], [5.06, 1.19, 26.17], [0.65, 2.9, 26.07], [0.66, 5.92, 27.22], [3.52, 3.94, 27.51], [5.74, -0.03, 28.0], [0.04, 3.84, 28.08], [2.18, 0.92, 28.1], [3.56, 7.28, 28.34], [2.01, 3.1, 29.01], [5.2, 1.72, 46.6], [5.19, 5.37, 46.61], [2.33, 3.54, 46.37], [2.34, 5.64, 43.91], [2.34, 1.44, 43.91], [5.19, 7.58, 44.08], [5.2, 1.56, 41.34], [5.2, 5.52, 41.34], [2.34, 3.54, 41.34], [2.35, 5.6, 38.72], [2.34, 1.48, 38.72], [5.2, 7.58, 38.72], [5.2, 1.56, 36.09], [5.2, 5.52, 36.09], [2.34, 3.54, 36.1], [2.36, 5.66, 33.48], [2.33, 1.33, 33.56], [5.21, 7.56, 33.54], [5.07, 1.51, 30.78], [5.28, 5.62, 30.77], [2.44, 3.44, 31.06]], "largest_force_eV_per_A": 0.059}, "notes_on_the_results": {"warnings": ["Alone, the slab of PtP₂ has states deep in its gap, as a face that isn't fully reconstructed does. Its bare levels, the dipole and the work may therefore be far from a real surface's, and so may the line-up where the crystals hardly bond.", "The joined cell has next to no gap in r²SCAN, so the offsets depend on how the states there are filled."]}, "run_times": ["structure search with the learned potential PET-MAD and D3 (87 atoms): 205 s on 16 vCPUs (Intel Xeon).", "r²SCAN+rVV10 potentials and edges of a bulk crystal in our DFT code, 2 runs (3 to 12 atoms): 4 s each on 16 vCPUs (AMD EPYC).", "HSE06 band edges of a bulk crystal in our DFT code, 2 runs (3 to 12 atoms): 5 to 7 s each on 16 vCPUs (AMD EPYC).", "r²SCAN+rVV10 relaxation of a slab in our DFT code, 3 runs (21 to 87 atoms): 17 to 182 s each on 16 vCPUs (Intel Xeon).", "r²SCAN+rVV10 single point of a slab in our DFT code, 3 runs (21 to 87 atoms): 20 to 174 s each on 16 vCPUs (Intel Xeon)."]}